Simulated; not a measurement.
{"material": "amorphous Si₇₃Al₂₂Ti₅ oxynitride with 24% N", "family": "silicate, aluminate and oxynitride glasses", "design": {"Al": 22, "Mg": 0, "Sr": 0, "La": 0, "Y": 0, "Sc": 0, "Ta": 0, "Ti": 5, "nitrogen": 24}, "nominal_atomic_percent": {"Si": 27.16, "Al": 8.19, "Ti": 1.86, "O": 47.72, "N": 15.07}, "method": "One small cell of this glass, which a learned potential quenched from the melt. r²SCAN in the DFT code relaxed the atoms without spin, in a cell whose volume the potential had set, and HSE06 was run on the result. A gap lies between a cell's highest filled and lowest empty levels at Γ, so tail and defect states count. The formation energy is from the elements' crystals and O₂ and N₂ molecules, with no correction. The quench is many orders of magnitude faster than any real melt's, and the glass has no hydrogen or pores, so a deposited film may be denser or lighter. This composition may crystallise, unmix or lose nitrogen when it is really melted.", "check_against_measurements": "None of these values has been checked against measurements.", "atoms_in_the_cell": {"Al": 6, "N": 12, "O": 37, "Si": 22, "Ti": 1}, "shows_crystalline_order": false, "formation_energy_ev_per_atom": -2.425, "r2scan_gap_ev": 2.719, "hse06_gap_ev": 3.9, "relaxation": {"converged": true, "steps": 5, "energy_change_ev": -0.087, "largest_force_left_ev_per_angstrom": 0.06}, "structure_from_the_learned_potential": {"cubic_cell_side_angstrom": 10.066, "positions_angstrom": {"Al": [[9.76, 1.998, 0.9], [5.804, 1.958, 4.975], [1.118, 8.912, 6.005], [8.77, 4.757, 0.648], [4.923, 6.02, 7.94], [2.398, 10.01, 3.909]], "N": [[3.054, 0.741, 8.374], [2.049, 8.679, 9.997], [8.539, 8.777, 3.527], [5.359, 2.174, 9.712], [0.48, 3.884, 1.203], [1.951, 4.451, 3.996], [6.143, 8.747, 1.949], [3.396, 8.764, 2.773], [0.912, 7.222, 5.169], [7.428, 2.845, 5.4], [5.209, 6.318, 3.048], [8.162, 5.67, 4.866]], "O": [[8.931, 5.912, 9.454], [5.927, 8.182, 4.629], [3.359, 0.659, 0.906], [0.827, 9.419, 7.62], [2.428, 1.679, 3.669], [1.148, 9.64, 2.341], [8.119, 7.144, 7.247], [0.582, 9.955, 4.625], [6.392, 0.605, 3.986], [1.951, 5.894, 10.013], [4.857, 1.283, 6.336], [9.33, 1.205, 2.4], [3.555, 7.062, 8.215], [1.735, 4.997, 6.522], [4.458, 3.108, 4.52], [6.652, 3.968, 3.254], [7.711, 4.571, 7.335], [8.229, 3.01, 0.303], [9.819, 3.05, 6.724], [7.45, 0.652, 0.339], [7.755, 8.325, 9.721], [7.656, 2.042, 8.063], [4.488, 4.433, 8.473], [7.684, 5.614, 1.723], [0.59, 0.981, 9.824], [5.799, 6.094, 6.171], [1.324, 3.629, 8.672], [3.549, 6.518, 5.164], [2.749, 9.842, 5.733], [0.154, 6.043, 2.792], [6.311, 6.414, 8.847], [9.367, 3.676, 3.561], [5.448, 4.512, 0.967], [4.103, 7.194, 0.747], [2.369, 2.497, 6.244], [3.118, 3.537, 0.468], [5.316, 9.568, 9.549]], "Si": [[4.685, 7.787, 2.153], [4.291, 0.787, 9.618], [2.876, 3.001, 4.427], [7.933, 4.009, 4.262], [7.819, 6.932, 8.89], [7.505, 5.893, 6.404], [6.777, 9.177, 3.541], [5.104, 6.759, 4.716], [4.618, 3.722, 9.908], [6.213, 5.155, 2.224], [0.573, 4.459, 2.902], [9.774, 9.964, 3.195], [8.163, 3.057, 6.89], [1.528, 10.017, 8.954], [6.666, 9.275, 0.392], [3.342, 1.014, 6.713], [7.09, 2.014, 9.594], [1.249, 3.567, 7.077], [1.752, 4.288, 0.044], [2.523, 9.394, 1.421], [2.895, 7.204, 9.686], [2.028, 5.879, 5.162]], "Ti": [[9.386, 7.02, 4.085]]}}, "structure_relaxed_by_dft": {"cubic_cell_side_angstrom": 10.066, "positions_angstrom": {"Al": [[9.743, 1.988, 0.903], [5.805, 1.966, 4.987], [1.108, 8.92, 6.007], [8.756, 4.773, 0.634], [4.912, 6.023, 7.946], [2.398, 10.02, 3.907]], "N": [[3.036, 0.724, 8.381], [2.041, 8.671, 9.993], [8.533, 8.783, 3.542], [5.357, 2.17, 9.7], [0.474, 3.885, 1.201], [1.946, 4.453, 4.005], [6.138, 8.758, 1.946], [3.372, 8.745, 2.775], [0.908, 7.216, 5.166], [7.436, 2.841, 5.407], [5.222, 6.31, 3.045], [8.177, 5.664, 4.854]], "O": [[8.936, 5.914, 9.432], [5.921, 8.19, 4.63], [3.367, 0.636, 0.921], [0.788, 9.412, 7.625], [2.46, 1.692, 3.665], [1.148, 9.685, 2.336], [8.122, 7.152, 7.238], [0.585, 9.973, 4.617], [6.367, 0.611, 3.978], [1.975, 5.881, 10.013], [4.851, 1.278, 6.34], [9.304, 1.214, 2.414], [3.554, 7.082, 8.217], [1.76, 5.009, 6.537], [4.465, 3.147, 4.559], [6.651, 3.948, 3.242], [7.734, 4.579, 7.339], [8.22, 3.013, 0.306], [9.834, 3.071, 6.731], [7.466, 0.642, 0.326], [7.752, 8.319, 9.718], [7.655, 2.055, 8.064], [4.467, 4.44, 8.478], [7.665, 5.628, 1.693], [0.584, 0.975, 9.833], [5.813, 6.074, 6.162], [1.352, 3.617, 8.675], [3.563, 6.527, 5.175], [2.742, 9.842, 5.74], [0.147, 6.038, 2.803], [6.306, 6.401, 8.851], [9.365, 3.668, 3.55], [5.456, 4.516, 0.946], [4.116, 7.202, 0.737], [2.378, 2.495, 6.238], [3.119, 3.527, 0.49], [5.316, 9.57, 9.54]], "Si": [[4.682, 7.783, 2.152], [4.283, 0.779, 9.627], [2.892, 3.014, 4.437], [7.926, 3.991, 4.252], [7.814, 6.933, 8.881], [7.528, 5.893, 6.409], [6.768, 9.188, 3.537], [5.131, 6.748, 4.714], [4.61, 3.716, 9.904], [6.215, 5.144, 2.217], [0.57, 4.45, 2.904], [9.767, 9.968, 3.195], [8.178, 3.063, 6.898], [1.503, 10.002, 8.952], [6.662, 9.27, 0.379], [3.345, 1.002, 6.726], [7.089, 2.004, 9.596], [1.273, 3.563, 7.075], [1.765, 4.283, 0.04], [2.505, 9.38, 1.421], [2.903, 7.204, 9.684], [2.039, 5.885, 5.173]], "Ti": [[9.373, 7.016, 4.075]]}}, "run_times": ["a learned potential's quench at 7 K/ps in LAMMPS, 4 melts to a run, 4 runs (398 to 403 atoms): 4,906 to 4,981 s each on 4 vCPUs (AMD EPYC).", "a learned potential's quench of 6 small cells in LAMMPS (78 atoms): 267 s on 4 vCPUs (AMD EPYC).", "r²SCAN relaxation, 6 runs (78 atoms): 17 to 61 s each on 16 vCPUs (AMD EPYC, Intel Xeon).", "r²SCAN single point, 6 runs (78 atoms): 6 to 9 s each on 16 vCPUs (AMD EPYC, Intel Xeon).", "HSE06 single point, 6 runs (78 atoms): 12 to 44 s each on 16 vCPUs (AMD EPYC, Intel Xeon)."]}